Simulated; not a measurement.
{"property": "nucleation of a metal on a surface: a small cluster, flat against heaped", "metal": "Ta", "atoms": 3, "substrate": "monolayer 1T-HfS₂", "series": ["Ta clusters on monolayer 1T-HfS₂, by the number of atoms", "Clusters of 3 atoms on monolayer 1T-HfS₂, by the metal", "Clusters of 3 Ta atoms, by the substrate"], "slab": "It's one free-standing layer. Its cell has 48 atoms.", "method": "Plane-wave PAW DFT, with a dipole correction, a 2×2 k-mesh and 0.03 eV of Gaussian smearing, from which the energies are extrapolated to none. r²SCAN+rVV10 (cutoff 450 eV) chose the structures. PBEsol (420 eV) and rev-vdW-DF2 (420 eV) relaxed those again wherever they give a value, with no wider search. Each of these has its own lattice constant. In the DFT code each final energy had a search for lower electronic states with collinear spins, which doesn't try every magnetic order. There is no spin–orbit, zero-point or thermal term, and no vibrations were calculated. The free atom is in each method's lowest state, which needn't be the real atom's.", "search": "The learned potentials PET-MAD-S v1.6.0 and PET-OMat-S v1.0.0 (with D3) and a third one relaxed 390 random, grown and altered starts, and any that split or came within 4.3 Å of its periodic image was dropped. r²SCAN+rVV10 at 450 eV on a 1×1 k-mesh shifted off Γ began to relax 18 of their low structures, and went on with 5, of which 4 had the full settings. A potential also chose some of the relaxations' steps, but every structure here ends on DFT's own forces (at most 0.06 eV/Å, or 0.08 in the other relaxed methods).", "definitions": "A cluster is heaped if an atom sits on top of others, or stands over 1.2 Å above one and clearly further from the slab, so an upright one counts. Any other is called flat, and can be tilted, puckered or even three-dimensional. Either may be a saddle. One under which a bond of the slab has parted counts apart, as reacted. Reactions, alloying and defects weren't searched for. But for their difference, the energies are of the lower of flat and heaped, and a positive binding is a gain.", "known_errors": "This method missed our own marks against measurements. In r²SCAN+rVV10, dimers' binding on metals had a median error of 47% (0.09 eV; always guessing the measured median gives 34%), too strong in 6 of 14, with the right sign in 10 of 11 changes over 0.1 eV. Lone atoms' binding, nearly all on metals, had a median error of 26% (0.53 eV; always guessing the measured median gives 15%), too strong in 21 of 26, with the right sign in 48 of 62 changes over 0.1 eV. Whether the flat cluster of six is the lower gave the observed wetting in 50 of 59 pairs, and wrongly said 'wets' in 9 and 'does not wet' in 0, while guessing that metals alone are wetted gets 50. No nitride, silica or passivated face was among these. A search of twice the effort from another seed, on 25 random pairs of this sort, ended over 0.1 eV lower for 8 of 129 structures and as much higher for 1 (by at most 1.2 eV, or 11% of that one's binding against free atoms). It found 6 forms that the first hadn't, and missed 3. With a denser mesh (and a metal one layer thicker) or a wider sheet, the binding per atom of 12 clusters of four against free atoms moved by at most 0.09 eV (2%). Heaped less flat moved by at most 0.11 eV (10% of its mean size), but for one case whose new search missed the lowest heap, by 2.0 eV.", "doubts": ["Some of these results are doubtful; see the notes after them."], "structures_in_r²SCAN+rVV10": {"surface_cell_ang": [[14.53, 0.0], [7.27, 12.59]], "flat": {"shape": "planar", "raised_atoms": 0, "distances_between_neighbours_ang": [2.59, 2.7, 2.71], "each_atom's_nearest_in_the_slab_ang": ["S 2.42, S 2.44", "S 2.43, S 2.43, S 2.71", "S 2.42, S 2.44"], "heights_over_the_clean_slab's_highest_atom_but_H_ang": [1.25, 1.26, 1.25], "largest_move_of_a_slab_atom_but_H_ang": 0.27, "bader_charge_e": 2.26, "atoms'_Hirshfeld_moments_muB": [0.3, 0.1, 0.3], "moment_of_the_cell_muB": 1.0, "highest_filled_and_lowest_empty_level_on_the_mesh_from_the_vacuum_eV": [-4.37, -4.13], "binding_within_the_cluster_lifted_off_and_frozen_eV": 8.44, "binding_of_that_frozen_cluster_to_the_slab_eV": 7.4, "distance_to_its_periodic_image_ang": 11.8, "atoms_from_its_middle_ang": ["Ta -0.04 -1.52 0.00", "Ta 1.37 0.79 0.01", "Ta -1.33 0.73 0.00"], "nearest_slab_atoms_ang": ["S 1.97 -1.17 -1.30", "S -0.03 2.30 -1.30", "S -2.10 -1.21 -1.27", "S 3.50 2.02 -1.13", "S -0.06 -4.08 -1.14", "S -3.56 1.99 -1.14", "Hf 1.73 1.00 -2.79", "Hf -0.13 -2.12 -2.81", "Hf -1.90 0.96 -2.81"]}, "heaped": {"shape": "planar", "raised_atoms": 1, "distances_between_neighbours_ang": [2.53, 2.54, 2.92], "each_atom's_nearest_in_the_slab_ang": ["S 2.37, S 2.37, S 2.56", "S 2.37, S 2.37, S 2.56", "S 3.66"], "heights_over_the_clean_slab's_highest_atom_but_H_ang": [1.02, 1.02, 3.06], "largest_move_of_a_slab_atom_but_H_ang": 0.39, "bader_charge_e": 1.93, "atoms'_Hirshfeld_moments_muB": [0.1, 0.1, 1.1], "moment_of_the_cell_muB": 1.0, "highest_filled_and_lowest_empty_level_on_the_mesh_from_the_vacuum_eV": [-4.18, -4.12], "binding_within_the_cluster_lifted_off_and_frozen_eV": 8.34, "binding_of_that_frozen_cluster_to_the_slab_eV": 7.23, "distance_to_its_periodic_image_ang": 11.6, "atoms_from_its_middle_ang": ["Ta -0.84 -1.20 -0.68", "Ta 0.62 1.33 -0.68", "Ta 0.23 -0.13 1.36"], "nearest_slab_atoms_ang": ["S 0.81 -2.61 -1.62", "S -1.44 0.83 -1.75", "S 2.67 0.61 -1.63", "S -2.87 -2.48 -1.57", "S 0.71 3.72 -1.57", "Hf 0.62 -0.36 -3.06"]}, "reacted": {"shape": "planar", "distances_between_neighbours_ang": [2.64, 2.7, 2.85], "each_atom's_nearest_in_the_slab_ang": ["S 2.45, S 2.49, S 2.78", "S 2.38, S 2.55, S 2.74", "S 2.33, S 2.40, S 2.41"], "heights_over_the_clean_slab's_highest_atom_but_H_ang": [0.23, 0.28, 1.32], "slab_bonds_parted": {"Hf–S": 5}, "largest_move_of_a_slab_atom_but_H_ang": 2.35, "bader_charge_e": 2.07, "atoms'_Hirshfeld_moments_muB": [0.0, 0.4, 0.1], "moment_of_the_cell_muB": 1.0, "highest_filled_and_lowest_empty_level_on_the_mesh_from_the_vacuum_eV": [-4.98, -4.73], "distance_to_its_periodic_image_ang": 11.8, "atoms_from_its_middle_ang": ["Ta 0.01 -1.46 -0.38", "Ta 1.31 0.91 -0.33", "Ta -1.32 0.55 0.71"], "nearest_slab_atoms_ang": ["S 0.41 1.72 1.72", "S -2.94 1.74 -0.59", "S -1.98 -1.75 1.02", "S 2.34 -1.24 -1.22", "S 3.88 1.64 -0.93", "S 0.60 -4.12 -0.90", "Hf 0.62 -2.43 -2.97", "Hf -0.92 0.61 -2.23", "Hf 2.47 0.74 -3.02", "Hf -2.80 -2.28 -1.51", "Hf 0.66 3.75 -2.05"]}}, "lone_adatom": {"binding_against_the_free_atom_eV": {"r²SCAN+rVV10": 5.18, "PBEsol": 6.35, "rev-vdW-DF2": 5.47}, "in_r²SCAN+rVV10": {"each_atom's_nearest_in_the_slab_ang": ["S 2.34, S 2.34, S 2.34"], "heights_over_the_clean_slab's_highest_atom_but_H_ang": [0.79], "largest_move_of_a_slab_atom_but_H_ang": 0.21, "bader_charge_e": 1.08, "atoms'_Hirshfeld_moments_muB": [0.4], "moment_of_the_cell_muB": 1.0, "highest_filled_and_lowest_empty_level_on_the_mesh_from_the_vacuum_eV": [-5.14, -4.99]}}, "free_atom's_unpaired_electrons": {"r²SCAN+rVV10": 3.0, "PBEsol": 3.0, "rev-vdW-DF2": 3.0, "HSE06+D3(BJ)": 3.0}, "bulk_metal_cohesive_energy_eV": {"r²SCAN+rVV10": 8.31, "PBEsol": 8.93, "rev-vdW-DF2": 8.26}, "clean_slab_in_r²SCAN+rVV10": {"band_edges_from_the_vacuum_on_a_3x3_mesh_through_Gamma_eV": [-6.71, -5.08]}, "other_runs": "Those of the lone adatom, the clean slab and the other references are in this pair's record of two atoms, and each smaller cluster's in its own.", "notes_on_the_results": {"doubts": ["With 3 Ta, a flat structure that was about 1.2 eV lower on the rough settings didn't keep that form as it was relaxed further. So the flat one that is left lies high, and the energies that would rest on it are left out.", "With 2 and 3 Ta a reacted structure lies lower in r²SCAN+rVV10, so the intact ones that the energies use are only metastable.", "The program questioned the state or energy of the flat cluster of 2 in HSE06+D3(BJ) (changed_filling)."]}, "run_times": ["relaxations with a learned potential, and not DFT, 4 runs (51 atoms): 1 to 4 s each on one shared H100.", "search for a cluster's structures on the learned potential PET-MAD-S v1.6.0 (51 atoms): 251 s on 8 vCPUs (AMD EPYC).", "search for a cluster's structures on the learned potential PET-OMat-S v1.0.0 (51 atoms): 232 s on 8 vCPUs (AMD EPYC).", "r²SCAN+rVV10 points of a first look at a cluster, in the DFT code, 9 runs (51 atoms): 206 to 1,315 s each on 8 vCPUs (AMD EPYC, AMD EPYC 9755, Intel Xeon).", "r²SCAN+rVV10 points of a first look at a cluster (first steps chosen on PET-MAD-S v1.6.0, corrected to them), in the DFT code, 6 runs (51 atoms): 201 to 699 s each on 8 vCPUs (AMD EPYC, AMD EPYC 9755).", "r²SCAN+rVV10 points of a first look at a cluster (first steps chosen on PET-OMat-S v1.0.0, corrected to them), in the DFT code, 3 runs (51 atoms): 302 to 518 s each on 8 vCPUs (AMD EPYC).", "r²SCAN+rVV10 points that relax a cluster (first steps chosen on PET-OMat-S v1.0.0, corrected to them), in the DFT code (51 atoms): 617 s on 8 vCPUs (AMD EPYC 9755).", "r²SCAN+rVV10 points that relax a cluster, in the DFT code, 2 runs (51 atoms): 149 to 926 s each on 8 vCPUs (AMD EPYC 9755, Intel Xeon).", "r²SCAN+rVV10 points that relax a cluster (first steps chosen on PET-MAD-S v1.6.0, corrected to them), in the DFT code, 2 runs (51 atoms): 228 to 231 s each on 8 vCPUs (AMD EPYC 9755, Intel Xeon).", "r²SCAN+rVV10 points that relax a cluster, with the search for lower states (first steps chosen on PET-MAD-S v1.6.0, corrected to them), in the DFT code, 2 runs (51 atoms): 935 to 947 s each on 16 vCPUs (AMD EPYC, Intel Xeon).", "r²SCAN+rVV10 points that relax a cluster, with the search for lower states, in the DFT code, 3 runs (51 atoms): 733 to 2,067 s each on 16 vCPUs (AMD EPYC, Intel Xeon, Intel Xeon 6975P-C).", "PBEsol points that relax a cluster, with the search for lower states (first steps chosen on PET-MAD-S v1.6.0, corrected to them), in the DFT code, 2 runs (51 atoms): 259 to 419 s each on 16 vCPUs (AMD EPYC 9755).", "rev-vdW-DF2 points that relax a cluster, with the search for lower states (first steps chosen on PET-MAD-S v1.6.0, corrected to them), in the DFT code, 2 runs (51 atoms): 278 to 407 s each on 16 vCPUs (AMD EPYC 9755, Intel Xeon).", "r²SCAN+rVV10 single points of a cluster lifted off its slab, with the search for lower states, in the DFT code, 2 runs (3 atoms): 120 to 182 s each on 8 vCPUs (AMD EPYC 9755)."]}